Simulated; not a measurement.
{"formula": "Fr2SiS4", "space_group": "C2/m", "property": "band gap", "method": {"name": "HSE06, without phonons or spin–orbit coupling, but for the values that name the coupling", "program": "dft", "known_error": "In our tests on 150 semiconductors to which it gave 1 to 4 eV, HSE06 missed the measured gap by 0.3 eV on average, and was up to about 1 eV too narrow in ionic ones."}, "notes": ["HSE06's band edges were sought on its k-mesh, at points where the ground state's bands lie at or near their edges, and where its own levels pointed to a narrower gap. So a place that symmetry doesn't fix is usually taken from those bands, and is only rough.", "The change that spin–orbit coupling makes to the gap is from HSE06 made self-consistent with it.", "Coordinates of k are in the reciprocal axes of the conventional cell.", "The remaining notes are on the crystal's structure and ground state.", "Nearly all the compounds of Fr from which the hull is built are copies of like elements' compounds, so a missing competing phase is likelier than usual."], "structure": {"cell": {"a": 14.729, "b": 7.385, "c": 9.85, "beta": 122.51}, "sites": [["Fr", "4i", 0.0818, 0, 0.3485], ["Fr", "4i", 0.3363, 0, 0.2187], ["Si", "4i", 0.3472, 0, 0.8049], ["S", "4i", 0.1959, 0, 0.7716], ["S", "4i", 0.3741, 0, 0.6207], ["S", "8j", 0.0808, 0.2657, 0.0339]], "relaxed_in": "r²SCAN+rVV10", "starting_structure": "a guess, made by putting other elements into another crystal's structure, with its cell estimated from like compounds, by learned potentials and a fit to DFT's volumes"}, "values": {"band_gap_eV": 3.74, "gap_type": "indirect, but nearly direct", "valence_top_at": "zone-boundary point k = (1, 0, −0.5)", "conduction_bottom_at": "near k = (0.75, 0, −0.27)", "least_direct_gap_eV": 3.75, "least_direct_gap_at": "zone-boundary point k = (1, 0, −0.5)", "band_gap_with_spin_orbit_eV": 3.72, "least_direct_gap_with_spin_orbit_eV": 3.73}, "ground_state": {"method": "r²SCAN+rVV10", "program": "dft", "energy_above_hull_meV_per_atom": 0, "band_gap_eV": 2.96, "band_gap_with_spin_orbit_eV": 2.95, "magnetic_order": "none"}, "notes_on_the_results": {"notes": ["At their nearest, the two edges' k-points lie 0.15 Å⁻¹ apart."]}, "run_times": {"this_property": ["HSE06 single point with band energies (14 atoms, 3×3×3 k-mesh, bands at 6 k-points): 26 s on 32 vCPUs (Intel Xeon).", "HSE06 single point with band energies (14 atoms, 12 k-points, bands at 1 k-point): 15 s on 16 vCPUs (Intel Xeon).", "HSE06+SOC single point with band energies (14 atoms, 12 k-points, bands at 1 k-point): 12 min on 32 vCPUs (Intel Xeon).", "Together these used 6.5 vCPU-hours."]}}